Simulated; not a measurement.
{"formula": "AgOsOCl4", "space_group": "P-1", "property": "magnetic ordering temperature, exchange couplings and magnons", "method": {"name": "r²SCAN linear response, with a classical Monte Carlo", "program": "The DFT code and UppASD 6.0.2", "known_error": "Our tests had too few crystals with such spins to give its error, but a weak ferromagnet's temperature can be over ten times too high."}, "notes": ["These values belong to the calculated collinear order, which may well not be the real one, and another order would have others.", "The spins are turned slightly, with all the electrons free to relax, and the energy is mapped on E = −Σ J e·e over pairs of unit vectors, so a positive J favours parallel spins.", "The response is on a k-mesh of 336 points, with 152 empty bands and a smearing of 0.1 eV.", "The model leaves out anisotropy, which can hold a collinear order against a small gain.", "The Curie–Weiss temperature is much rougher than an ordering temperature, and can have the wrong sign where couplings compete.", "A coupling's neighbours are the number of such pairs that an atom of its first site has, on average.", "An element's sites are numbered as they come in the structure.", "The values leave out spin–orbit coupling.", "The remaining notes are on the crystal's structure and ground state.", "Without a U, r²SCAN+rVV10 can turn an insulating oxide or halide with moments into a metal.", "r²SCAN+rVV10 can give a metal moments that are too large, or that the real one lacks, and can choose the wrong order."], "caution": "Some of these results are doubtful; see the notes after them.", "structure": {"cell": {"a": 6.696, "b": 7.177, "c": 7.275, "alpha": 70.16, "beta": 82.73, "gamma": 68.55}, "sites": [["Ag", "2i", 0.4358, 0.1853, 0.1957], ["Os", "1a", 0, 0, 0], ["Os", "1b", 0, 0, 0.5], ["O", "2i", 0.0015, 0.9959, 0.2504], ["Cl", "2i", 0.0757, 0.3125, 0.3771], ["Cl", "2i", 0.2467, 0.1814, 0.9061], ["Cl", "2i", 0.2921, 0.6796, 0.0664], ["Cl", "2i", 0.3723, 0.8064, 0.5192]], "relaxed_in": "r²SCAN+rVV10", "starting_structure": "a guess, made by putting other elements into another crystal's structure, and relaxing or resizing it with learned potentials"}, "values": {"curie_temperature_K": null, "mean_field_temperature_K": null, "curie_weiss_temperature_K": 8.7, "model_keeps_the_order": false, "magnon_bandwidth_meV": null, "mean_spins_with_what_they_induce_μB": {"Os2": 1.03}, "chief_couplings": [{"pair": "Os2–Os2", "distance_Å": 6.7, "neighbours": 2, "J_meV": 0.72}, {"pair": "Os2–Os2", "distance_Å": 7.28, "neighbours": 2, "J_meV": 1.38}, {"pair": "Os2–Os2", "distance_Å": 8.31, "neighbours": 2, "J_meV": -0.06}, {"pair": "Os2–Os2", "distance_Å": 9.24, "neighbours": 2, "J_meV": -1.17}, {"pair": "Os2–Os2", "distance_Å": 13.39, "neighbours": 2, "J_meV": -0.41}]}, "ground_state": {"method": "r²SCAN+rVV10", "program": "dft", "energy_above_hull_meV_per_atom": 0, "magnetic_order": "ferromagnetic", "kind_of_order_is_decided_in_this_method": false}, "notes_on_the_results": {"notes": ["No d or f shell in it has a moment of over 0.25 μB, so the model takes the atoms with the largest moments for its spins. Such moments needn't act as rigid spins, so its temperatures may be far off.", "An oxide or a halide without a gap is often a false metal, whose couplings can be far from the real crystal's.", "In this calculation it is a metal.", "All of one atom's couplings add up to: Os2 +2.24 meV. The model fades them out between 7 and 14 Å, and each sum is of the faded ones, though the chief couplings are given whole.", "Cooled in UppASD, the model ends in a spiral or canted state, 0.58 meV per spin below this order. That gain is 34.0% of the cooled state's energy. In that state the Os2–Os2 pairs at 6.70 Å that are parallel in this order have a mean cosine of 0.00, and the Os2–Os2 pairs at 9.24 Å that are parallel in this order have a mean cosine of −0.54.", "In a classical Monte Carlo (UppASD) the cooled state orders at 4.8 K, against 13 K in mean field. Since that state isn't the collinear order that was calculated, neither of its temperatures is given as a value. Couplings from small turns may not hold so far from the calculated order, so they suggest only that turning some spins would lower it. Moments this small change their size as they turn, which the model leaves out, so the temperatures may be wrong by a factor of two or more.", "The remaining notes are on the crystal's structure and ground state.", "The crystal's relaxation began in space group Cm with 7 atoms in the primitive cell, and didn't keep that symmetry.", "The magnetic order is undecided, since the runs disagree on how the lowest states rank."]}, "run_times": {"this_property": ["r²SCAN single point (14 atoms, 48 k-points, spin-polarised, light settings): 12 s on 16 vCPUs (Intel Xeon).", "r²SCAN single point with exchange couplings (14 atoms, 336 k-points, spin-polarised): 49 min on 16 vCPUs (Intel Xeon).", "UppASD, classical Heisenberg Monte Carlo temperature scan with the model's ground state (1 spin and 18 couplings per cell, supercells of some thousands of spins): 1.7 min on 16 vCPUs (AMD EPYC).", "Together these used 14 vCPU-hours."]}}